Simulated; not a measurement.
{"film": "amorphous In–Ga–Zn oxide (In:Ga:Zn = 2:1:2)", "defect": "one F in place of an O", "series": "F atoms in place of O in amorphous In–Ga–Zn oxide (In:Ga:Zn = 2:1:2), from site to site", "method": "Plane-wave PAW DFT in our DFT code, at the one k-point (¼, ¼, ¼) and at the film's own fixed lattice. r²SCAN found the structures, with the middle of a smooth cutoff at 330 eV in the searches and then at 540 eV. HSE06, DD-PBE0 and HISS are single points at those structures, at 510 eV. DD-PBE0 has 1/ε∞ = 0.265 of exact exchange, by the film's calculated ε∞, and HISS is a double range-separated hybrid. An even number of electrons was relaxed without spin, and then tested for a lower magnetic state in r²SCAN, but not in the hybrids. \"HSE06, relaxed\" is no single point, but has each structure converged again in HSE06. At each charge DFT relaxed starting structures about the site. Where a first round of those gave a form of the wanted sort, with an even number of electrons, a learned potential proposed more. The lowest form of that sort was taken, which needn't be the lowest in the cell. Where hops were searched, it then settled, step by step, into any lower minimum that it reaches with its charge kept, either over less than 0.2 eV or, if that minimum is no hop away, by a way no higher than its lowest hop. The film wasn't annealed about it. At +1 it's the ion F⁻ at the chosen O's site, or within 2.5 Å of it. At −1, r²SCAN searched for a form that traps two further electrons on metals, of which one lies within 4.2 Å of that site or of the ion. Where there is none, or the level (+1/−1) lies over the conduction edge, it's a shallow donor as far as this search shows, and any such trap is at most metastable. Its starts had the ion at or beside its site, so that form and level are for an ion that has had no time to diffuse away. Parting into a neutral vacancy and a distant ion is often lower, and is estimated apart, where both were calculated. That adds the vacancy's formation energy to that of the added ion that is its cell's lowest in r²SCAN, with no interaction or barrier. Charge 0 wasn't searched, since all three traps of one electron that we tested gave it to the band in a larger cell. A hop moves the defect by over 1.5 Å, or changes which anions are bonded to each other. It keeps its charge all the way, and in r²SCAN has a barrier back of at least 0.15 eV. Ways on which the charge leaves for a band weren't aimed at, and don't count. A move of under 2.5 Å counts only if the ion both loses a metal and gains one. Changing places with an O was hardly searched. A hop may only cross the void that it's in, and leaving that can take several times as much, so the lowest doesn't show how mobile it is. Its hops were aimed at places between the film's atoms. Most leave its own site vacant, though an O may move in. Those by way of a second vacancy, which may be far lower, weren't searched. A hop's barrier is r²SCAN's highest saddle over the start, with no zero-point energy or correction for images. Where it has several, those within 0.1 eV of that one were tested too, and some lower ones, as where its prefactor is large. Its rate adds the waiting time over any of them that lengthens the wait by a quarter or more in some method. An untested one may still be the slowest. A rate is along that one way, and counts no time in any minimum but the start. A hop's end may fall further. A single hop may be undone, so these aren't the activation energies of diffusion. Climbing-image nudged elastic bands (NEBs) ran towards the likeliest neighbouring minima. A saddle was sought at each hump, and any that converged was relaxed down both sides, until saddles, or NEBs with no hump, joined the two ends, or a few rounds had run. The lowest hops found are given, with each sort of end in turn. Rates are from harmonic transition-state theory with quantum modes and no thermal expansion, times Skodje and Truhlar's tunnelling factor for a parabolic barrier. A prefactor is one saddle's rate divided by exp(−barrier/kT), so it includes the zero-point energy, which the barrier leaves out. Every method's rate has r²SCAN's prefactor, in which any other mode within 15 cm⁻¹ of zero counts as 15. The modes are the whole cell's, at the lower cutoff. Structures and charges are r²SCAN's. A way that was still unjoined after a few rounds of NEBs was dropped, unless those put it under every joined hop, in which case more were run. In, Ga and Zn count as bonded to O, F or N within 2.65, 2.35 and 2.5 Å, and to Cl within 0.35 more. Two anions are bonded within 2.1 Å, or 2.3 with Cl. A metal's count of O leaves out an added O₂. Its bond to O is broken or made if it passes that length by 0.15 Å on both sides.", "film's_making": "The film is modelled by 7 cubic, periodic and stoichiometric cells of 161 atoms, with no surface and no hydrogen of their own. A learned potential cooled each from a melt, at 10 K/ps from 1,900 to 700 K, at no pressure. 1 more of this film's cells was dropped for beginning to crystallise. r²SCAN relaxed the cells to zero pressure, though a cube keeps a shear stress of about 1 GPa, and aged them: it put a vacancy (neutral, and +2) or a proton at each O, or a hydride beside each metal atom, relaxed, undid that and relaxed again, and kept any form that was over 0.04 eV lower with no O–O or metal–metal bond. A wider search can still find lower ones. A sputtered or ALD film isn't made so, and its structure may differ.", "known_errors": "At 14 sites of seven such defects in two compositions, r²SCAN's search was repeated with about twice the starts and paths. Two, of F and Cl in an O's place, found lower starts and hadn't ended. Of the others' 14 lowest barriers, eight stayed within 0.05 eV, and six fell, by 3 to 23%, so a lower hop is often missed. Converged again in cells four times as large, in r²SCAN at the lower cutoff, 13 barriers moved by 0.06 eV (root mean square; 4% of their mean), and one of them by about 20%. Another, which moves 26 atoms, didn't converge there. At the same structures, 94 r²SCAN barriers, none of them O₂'s, differed in VASP by 0.05 eV (root mean square; 4% of their mean), and the oxide ion's by 9%. Against the RPA at the same structures, 131 barriers of F, Cl, N₂ and the oxide ion differed by 8% in r²SCAN, 4% in HSE06, 5% in DD-PBE0 and 14% in HISS (root mean squares, over their mean of 1.3 eV). These defects' prefactors weren't tested, and nor was the harmonic approximation.", "lab_check": "We know of no measured barrier or rate that is surely this defect's, so these values are unchecked.", "cell": {"atoms": "In28 Ga14 Zn28 O91", "side_Å": 12.74, "film's_density_g/cm³": 6.03}, "site": "cell 1, site 81 (InGaZn2), an O that was chosen at random, apart from its cell's others", "charges": [{"charge": "+1", "start": {"it_is": "a fluoride ion", "its_anions": [{"atom": "F", "its_metals_(and_how_many_O_each_has)": "Ga at 2.05 Å (4 O), Zn at 2.07 Å (4 O), Zn at 2.13 Å (3 O)", "Bader_charge_e": -0.8}]}, "search": "18 relaxations at neighbouring places, 9 NEBs and 9 saddles, some of which may be the same", "hops": [{"hop": "F moves to another place", "its_move_Å": 3.38, "its_metals": {"kept": "none", "lost": "GaZn2", "gained": "InZn"}, "from_its_site_at_the_start_and_the_end_Å": [0.1, 3.3], "an_O_ends_within_1_Å_of_where_it_was": true, "saddles_on_the_way": 1, "film's_change": {"furthest_move": "F by 3.38 Å", "move_over_0.5_Å": "1 F, 1 O and 2 Zn", "bonds_broken": "1 In–O, 1 Ga–O and 4 Zn–O", "bonds_made": "1 Ga–O and 5 Zn–O"}, "saddle": {"its_unstable_mode_moves_most": "O", "its_anions": [{"atom": "F", "its_metals_(and_how_many_O_each_has)": "Zn at 2.07 Å (3 O), Ga at 2.20 Å (4 O), Zn at 2.23 Å (4 O), In at 2.37 Å (5 O)", "Bader_charge_e": -0.81}], "moving_O's_metals": "Ga at 1.82 Å (4 O), Zn at 1.91 Å (4 O), Zn at 2.18 Å (4 O)", "atoms_within_3.5_Å_of_the_moving_O_xyz": "O 0.00 0.00 0.00; Ga -0.33 -0.60 1.69; Zn 0.06 -0.35 -1.88; Zn 2.07 0.68 0.02; O 1.15 1.36 -1.72; F 1.79 -1.08 1.36; O -0.64 1.17 2.35; Zn 0.07 2.65 -0.69; Zn -2.48 0.97 -1.02; O -1.40 -2.12 1.63; O 1.55 2.54 0.61; O -1.83 -0.39 -2.41; Zn 2.02 -2.37 -0.24; O 0.38 -3.04 -0.87; O -1.82 2.72 -0.34", "imaginary_wavenumber_cm⁻¹": 108}, "end": {"it_is": "a fluoride ion", "its_anions": [{"atom": "F", "its_metals_(and_how_many_O_each_has)": "Zn at 2.01 Å (4 O), In at 2.07 Å (5 O)", "Bader_charge_e": -0.78}]}, "end_over_the_start_eV": {"r²SCAN": -0.28, "HSE06": -0.33, "DD-PBE0": -0.33, "HISS": -0.39, "HSE06, relaxed": -0.34}, "barrier_eV": {"r²SCAN": 0.74, "HSE06": 0.77, "DD-PBE0": 0.77, "HISS": 0.81, "HSE06, relaxed": 0.77}, "barrier's_range_across_methods": {"eV": 0.07, "percent_of_their_mean": 9}, "zero-point_change_eV": -0.03, "rates": {"100 °C": {"prefactor_THz": 23.0, "log10_of_the_rate_per_second": {"r²SCAN": 3.3, "HSE06": 3.0, "DD-PBE0": 2.9, "HISS": 2.4, "HSE06, relaxed": 2.9}, "range_in_decades": 0.9}, "250 °C": {"prefactor_THz": 22.0, "log10_of_the_rate_per_second": {"r²SCAN": 6.2, "HSE06": 5.9, "DD-PBE0": 5.9, "HISS": 5.6, "HSE06, relaxed": 5.9}, "range_in_decades": 0.7}, "400 °C": {"prefactor_THz": 22.0, "log10_of_the_rate_per_second": {"r²SCAN": 7.8, "HSE06": 7.6, "DD-PBE0": 7.5, "HISS": 7.3, "HSE06, relaxed": 7.6}, "range_in_decades": 0.5}}}], "barriers_of_the_other_hops_that_were_found,_in_r²SCAN_at_the_lower_cutoff_eV": [2.41, 2.86, 2.97], "notes": ["r²SCAN's search also met a minimum 0.78 eV under the start, with the defect 2.8 Å away and 4 of the atoms moved by over 0.5 Å."]}], "note_on_the_runs": "A run of rough relaxations has up to four, with the time of all and the steps of the longest.", "run_times": ["rough r²SCAN relaxations of a search, in our DFT code, 5 runs (161 atoms): 420 to 1,005 s each on 4 vCPUs (AMD EPYC, Intel Xeon).", "rough r²SCAN bands, with their saddles and descents, in our DFT code, 9 runs (161 atoms): 212 to 8,719 s each on 4 vCPUs (AMD EPYC, Intel Xeon).", "r²SCAN saddle search and single point, in our DFT code (161 atoms): 257 s on 8 vCPUs (AMD EPYC).", "single points in HSE06, DD-PBE0, HISS, with the search for lower states, in our DFT code, 2 runs (161 atoms): 42 to 44 s each on one H100.", "HSE06 saddle search and single point, in our DFT code (161 atoms): 30 s on one H100.", "r²SCAN relaxation and single point, in our DFT code (161 atoms): 211 s on 8 vCPUs (AMD EPYC).", "HSE06 relaxation and single point, in our DFT code (161 atoms): 45 s on one H100.", "the whole cell's rough r²SCAN force constants, by finite differences, in our DFT code, 2 runs (161 atoms): 189 to 203 s each on one H100."]}